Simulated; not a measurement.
{"series": "Pairs of N on a site of O with a defect on a site of Hf in zircon-type HfSiO4, at the charge +1", "what_changes": "the partner", "about": "These values are gathered from the members' own records, and the series may have further members that aren't given here. A pair of members is compared in the methods that have both. The methods disagree on it if two put it in opposite orders, each by more than any stated margin, and it's otherwise too close to tell if one is within that margin. Signs are counted likewise. A percentage is null where the mean size is within the margin. Agreement between methods doesn't show that they're right.", "quantities": [{"quantity": "the relaxation volume with the Fermi level tied to the conduction band's edge, in Å³", "methods_and_checks": ["Plane-wave PAW DFT, from supercells' stresses, with each method on its own lattice. Against measurements, and as a share of their mean size, HSE06 missed the volumes of 12 dopants in Si, Ge, GaAs and diamond by 20% on average, the pressure shifts of 16 levels in Si, Ge, GaAs and InP by 19%, and the traceless dipoles of 6 defects in Si and diamond by 26%, with every clear sign right. Most of those levels' shifts are largely the band's own. No other host was checked, and so no oxide or nitride."], "members": [{"member": "Si on a site of Hf", "HSE06": -4.8, "DD-r²SCAN": -5.7, "r²SCAN": -5.4}, {"member": "Ti on a site of Hf", "HSE06": 0.8, "DD-r²SCAN": 0.3, "r²SCAN": 0.8}], "agreement": {"margin": 0.7, "all methods": {"on_each_member's_sign": {"agree": 1, "disagree": 0, "too_close_to_tell": 1}, "on_each_pair's_order": {"agree": 1, "disagree": 0}}, "DD-r²SCAN against HSE06": {"on_each_member's_sign": {"agree": 1, "disagree": 0, "too_close_to_tell": 1}, "on_each_pair's_order": {"agree": 1, "disagree": 0}, "mean_difference": -0.7, "mean_absolute_difference_as_percent_of_the_mean_size": 25.0, "mean_absolute_difference_in_changes_between_members_as_percent_of_their_mean_size": 7.1}, "r²SCAN against HSE06": {"on_each_member's_sign": {"agree": 2, "disagree": 0}, "on_each_pair's_order": {"agree": 1, "disagree": 0}, "mean_difference": -0.3, "mean_absolute_difference_as_percent_of_the_mean_size": 10.7, "mean_absolute_difference_in_changes_between_members_as_percent_of_their_mean_size": 10.7}}}]}